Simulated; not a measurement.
{"series": "Adsorption of CO2 on H-ended Si", "what_changes": "the face", "about": "These values are gathered from the members' own records, and the series may have further members that aren't given here. A pair of members is compared in the methods that have both. The methods disagree on it if two put it in opposite orders, each by more than any stated margin, and it's otherwise too close to tell if one is within that margin. Signs are counted likewise. A percentage is null where the mean size is within the margin. Agreement between methods doesn't show that they're right.", "quantities": [{"quantity": "adsorption energy, in eV", "methods_and_checks": ["Plane-wave PAW DFT, with one adsorbate in a periodic slab's cell. A learned potential proposed the poses, r²SCAN+rVV10 relaxed the best, and the other functionals took its lowest structure, which they relaxed again on metals and left as it was elsewhere, so another form may be lower in them. Each value is for the lowest structure found in which the adsorbate stays whole, counted from the clean slab and the free adsorbate, and is negative for binding. A member that reacted in every start, or in effect in its lowest structure, is missing. Reactions weren't searched for and no barrier was calculated, so a member with no remark on a lower product may be only metastable too. Members can also differ in their cell, as each one's coverage shows, and unlike surfaces in their slab's thickness and in how fully they're ended."], "members": [{"member": "Si(100)-(2×1), with one H on each dimer atom", "note": "0.8 per nm²; no bond to the surface; the search also met a lower product of a reaction, at -0.34 eV in r²SCAN+rVV10; its class is unchecked against measurements", "r²SCAN+rVV10": -0.18, "rev-vdW-DF2": -0.15, "RPBE-D3": -0.14, "HSE06-D3": -0.19, "ωB97M-V": -0.2}, {"member": "Si(110), with one H on each top Si atom", "note": "0.8 per nm²; no bond to the surface; its class is unchecked against measurements", "r²SCAN+rVV10": -0.15, "rev-vdW-DF2": -0.13, "RPBE-D3": -0.13, "HSE06-D3": -0.15, "ωB97M-V": -0.16}, {"member": "Si(111), with one H on each top Si atom", "note": "0.9 per nm²; no bond to the surface; its class is unchecked against measurements", "r²SCAN+rVV10": -0.14, "rev-vdW-DF2": -0.13, "RPBE-D3": -0.14, "HSE06-D3": -0.16, "ωB97M-V": -0.15}], "agreement": {"margin": 0.05, "all methods": {"on_each_member's_sign": {"agree": 3, "disagree": 0}, "on_each_pair's_order": {"agree": 0, "disagree": 0, "too_close_to_tell": 3}}, "rev-vdW-DF2 against r²SCAN+rVV10": {"on_each_member's_sign": {"agree": 3, "disagree": 0}, "on_each_pair's_order": {"agree": 0, "disagree": 0, "too_close_to_tell": 3}, "mean_difference": 0.02, "mean_absolute_difference_as_percent_of_the_mean_size": 12.8, "mean_absolute_difference_in_changes_between_members_as_percent_of_their_mean_size": null}, "RPBE-D3 against r²SCAN+rVV10": {"on_each_member's_sign": {"agree": 3, "disagree": 0}, "on_each_pair's_order": {"agree": 0, "disagree": 0, "too_close_to_tell": 3}, "mean_difference": 0.02, "mean_absolute_difference_as_percent_of_the_mean_size": 12.8, "mean_absolute_difference_in_changes_between_members_as_percent_of_their_mean_size": null}, "HSE06-D3 against r²SCAN+rVV10": {"on_each_member's_sign": {"agree": 3, "disagree": 0}, "on_each_pair's_order": {"agree": 0, "disagree": 0, "too_close_to_tell": 3}, "mean_difference": -0.01, "mean_absolute_difference_as_percent_of_the_mean_size": 6.4, "mean_absolute_difference_in_changes_between_members_as_percent_of_their_mean_size": null}, "ωB97M-V against r²SCAN+rVV10": {"on_each_member's_sign": {"agree": 3, "disagree": 0}, "on_each_pair's_order": {"agree": 0, "disagree": 0, "too_close_to_tell": 3}, "mean_difference": -0.0133, "mean_absolute_difference_as_percent_of_the_mean_size": 8.5, "mean_absolute_difference_in_changes_between_members_as_percent_of_their_mean_size": null}}}]}